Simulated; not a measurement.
{"formula": "Rb3Pd2O6", "space_group": "R-3", "property": "orbital make-up of the electronic states", "method": {"name": "r²SCAN, with Löwdin's projections of the states", "program": "our DFT code", "known_error": "In our tests on 61 crystals, our DFT code and VASP agreed within 0.05 eV on a centre and 1 point on a share nine times in ten, but another choice of orbitals often changes a share by 10 to 60% of itself, and typically moves a centre by 0.1 eV, or by 0.3 for an early metal's d and 0.7 for a metal's p."}, "notes": ["Our DFT code projects the states on free atoms' orbitals, made orthogonal by Löwdin's method, and our own script averages over energy, so counts and shares are approximate.", "A shell's centre is the mean energy of the middle 80% of its filled states, over all its element's atoms, and its marks are the means around their 10% and 90% points. Its count includes its share of the bonds, so a formally empty shell has one too.", "What a shell has below the lowest energy that is counted, as in the 2s bands of N, O and F, is left out, so its count can be short.", "Energies are from the Fermi level, and states are counted down to −12 eV, or −17 for Rb 4p. A shell may have gaps between its marks, so its centre is a mean and needn't be a level. Weight in a distant band can pull a mark far out, and the centre too.", "Densities of states are of both spins, and are converged to about 5%, except beside narrow peaks and in dips. Those at the Fermi level are averaged over about 0.1 eV, so beside a steep edge they take in its tail.", "The empty d shell of Rb isn't projected on, though those of Ca, Sr and Ba are. So the other atoms' figures take in part of that weight, and can read up to about a fifth higher than they would beside one of those three.", "The rest of the states lies in shells that aren't named, such as most elements' outer s, or in no orbital, as between the atoms. Most metals' empty p shells aren't projected on, so their neighbours' counts and shares take in part of that weight.", "These states are calculated without spin–orbit coupling, which would split Rb 4p.", "The remaining notes are on the crystal's structure and ground state.", "Without a U, r²SCAN can turn an insulating oxide or halide with moments into a metal.", "r²SCAN can give a metal moments that are too large, or that the real one lacks, and can choose the wrong order."], "caution": "The crystal's structure or ground state is in some doubt; see the notes after the results.", "structure": {"cell": {"a": 11.207, "c": 10.803}, "sites": [["Rb", "18f", 0.0246, 0.3947, 0.3419], ["Pd", "3a", 0, 0, 0], ["Pd", "3b", 0, 0, 0.5], ["Pd", "6c", 0, 0, 0.2498], ["O", "18f", 0.0194, 0.1405, 0.3755], ["O", "18f", 0.0269, 0.1431, 0.8749]], "relaxed_in": "r²SCAN", "starting_structure": "a guess, made by putting other elements into another crystal's structure, and relaxing or resizing it with learned potentials"}, "values": {"filled_shells": {"Rb 4p": {"electrons_per_atom": 5.9, "centre_eV": -9.91, "lower_mark_eV": -10.2, "upper_mark_eV": -9.6}, "Pd 4d": {"electrons_per_atom": 7.8, "centre_eV": -4.03, "lower_mark_eV": -5.9, "upper_mark_eV": -0.9}, "O 2p": {"electrons_per_atom": 4.9, "centre_eV": -2.45, "lower_mark_eV": -5.5, "upper_mark_eV": -0.7}}, "states_at_the_fermi_level_per_eV_per_atom": 0.26, "mean_states_per_eV_per_atom_in_ranges_from_the_fermi_level": {"−1.5 to 0 eV": 0.93, "−0.3 to 0 eV": 0.38, "0 to 0.3 eV": 0.3, "0 to 1.5 eV": 0.061}, "shares_at_the_fermi_level_percent": {"O 2p": 67, "Pd 4d": 28, "the rest": 5}, "states_at_the_fermi_level_per_eV_per_atom_of_its_element": {"Pd 4d": 0.4, "O 2p": 0.32}}, "ground_state": {"method": "r²SCAN", "program": "our DFT code", "energy_above_hull_meV_per_atom": 0, "magnetic_order": "ferromagnetic", "kind_of_order_is_decided_in_this_method": false}, "notes_on_the_results": {"notes": ["Within 1.5 eV of the Fermi level the density of states, per eV and atom and averaged over about 0.1 eV, is highest (1.37) at −1.45 eV. It stays above half of that from −1.78 to −0.53 eV, which reaches beyond those 1.5 eV. Within 1.5 eV of the Fermi level it is lowest (0.000) at +1.20 eV.", "The remaining notes are on the crystal's structure and ground state.", "The magnetic order is undecided, since the lowest states are too close to rank with confidence.", "The Pd ions lie on a symmetry axis and, by a rough count from the net moment, may have their d level partly filled, and no run started from a Jahn–Teller distortion that alternates from ion to ion. So r²SCAN could have missed a gap that needs such a distortion, or an order of the orbitals or charges.", "The ground state's Fermi level lies about 0.2 eV below a gap of about 1.9 eV, with 2 holes between them for every 22 atoms."]}, "run_times": {"this_property": ["Our DFT code, r²SCAN single point with density of states (22 atoms, 5×5×5 k-mesh, 9×9×9 k-mesh for the density of states, spin-polarised): 79 s on 16 vCPUs (AMD EPYC)."]}}